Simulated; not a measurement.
{"formula": "Ta2V3Rh", "space_group": "P6_3/mmc", "property": "orbital make-up of the electronic states", "method": {"name": "r²SCAN, with Löwdin's projections of the states", "program": "our DFT code", "known_error": "In our tests on 61 crystals, our DFT code and VASP agreed within 0.05 eV on a centre and 1 point on a share nine times in ten, but another choice of orbitals often changes a share by 10 to 60% of itself, and typically moves a centre by 0.1 eV, or by 0.3 for an early metal's d and 0.7 for a metal's p."}, "notes": ["Our DFT code projects the states on free atoms' orbitals, made orthogonal by Löwdin's method, and our own script averages over energy, so counts and shares are approximate.", "A shell's centre is the mean energy of the middle 80% of its filled states, over all its element's atoms, and its marks are the means around their 10% and 90% points. Its count includes its share of the bonds, so a formally empty shell has one too.", "Energies are from the Fermi level, and states are counted down to −12 eV, or −17 for Ta 5d and V 3d. A shell may have gaps between its marks, so its centre is a mean and needn't be a level. Weight in a distant band can pull a mark far out, and the centre too.", "Densities of states are of both spins, and are converged to about 5%, except beside narrow peaks and in dips. Those at the Fermi level are averaged over about 0.1 eV, so beside a steep edge they take in its tail.", "The rest of the states lies in shells that aren't named, such as most elements' outer s, or in no orbital, as between the atoms. Most metals' empty p shells aren't projected on, so their neighbours' counts and shares take in part of that weight.", "These states are calculated without spin–orbit coupling, which would split Ta 5d."], "values": {"filled_shells": {"Ta 5d": {"electrons_per_atom": 4.0, "centre_eV": -2.1, "lower_mark_eV": -4.4, "upper_mark_eV": -0.6}, "V 3d": {"electrons_per_atom": 4.0, "centre_eV": -1.74, "lower_mark_eV": -4.1, "upper_mark_eV": -0.4}, "Rh 4d": {"electrons_per_atom": 8.1, "centre_eV": -3.73, "lower_mark_eV": -4.8, "upper_mark_eV": -1.7}}, "states_at_the_fermi_level_per_eV_per_atom": 0.86, "mean_states_per_eV_per_atom_in_ranges_from_the_fermi_level": {"−1.5 to 0 eV": 1.12, "−0.3 to 0 eV": 0.88, "0 to 0.3 eV": 0.83, "0 to 1.5 eV": 0.91}, "shares_at_the_fermi_level_percent": {"V 3d": 53, "Ta 5d": 27, "Rh 4d": 12, "the rest": 8}, "states_at_the_fermi_level_per_eV_per_atom_of_its_element": {"Ta 5d": 0.7, "V 3d": 0.92, "Rh 4d": 0.63}}, "structure": {"cell": {"a": 4.987, "c": 8.341}, "sites": [["Ta", "4f", "1/3", "2/3", 0.0578], ["V", "6h", 0.8279, 0.6558, 0.25], ["Rh", "2a", 0, 0, 0]], "relaxed_in": "r²SCAN", "starting_structure": "a guess, made by putting other elements into another crystal's structure, and relaxing or resizing it with learned potentials"}, "ground_state": {"method": "r²SCAN", "program": "our DFT code", "energy_above_hull_meV_per_atom": 0, "magnetic_order": "none"}, "notes_on_the_results": {"notes": ["Within 1.5 eV of the Fermi level the density of states, per eV and atom and averaged over about 0.1 eV, is highest (2.02) at the lower end of that range. Within 1.5 eV of the Fermi level it is lowest (0.37) at +1.35 eV."]}, "run_times": {"this_property": ["Our DFT code, r²SCAN single point with density of states (12 atoms, 320 k-points, 1,800-point k-mesh for the density of states): 33 s on 16 vCPUs (AMD EPYC)."]}}